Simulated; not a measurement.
{"series": "Wet etching of Si(NH₂)₂(OH)–NHSiH₃ by H₃PO₄", "what_changes": "the number of explicit waters", "about": "These values are gathered from the members' own records, and the series may have further members that aren't given here. A pair of members is compared in the methods that have both. The methods disagree on it if two put it in opposite orders, each by more than any stated margin, and it's otherwise too close to tell if one is within that margin. Signs are counted likewise. A percentage is null where the mean size is within the margin. Agreement between methods doesn't show that they're right.", "quantities": [{"quantity": "the free-energy barrier at 25 °C, in kJ/mol, as the largest rise from the separate reactants, their complex or an intermediate", "methods_and_checks": ["Each cluster is a free molecule, whose name gives the bond that breaks after a dash, or as atoms 1 and 2 of its SMILES, and one step's rate isn't a film's etch rate. The functionals' values are def2-TZVPD single points by PySCF 2.15.1, in SMD water unless another continuum is named, on B3LYP-D4's structures, which a learned potential proposed, and with B3LYP-D4's vibrations. Any CCSD(T) is Psi4 1.11's DLPNO, with MP2's correction to the basis limit and ωB97M-V's solvation. The separate reactants are the cluster alone, and the etchant with its waters, each at 1 mol/L but for water, which is pure. Every method's barrier is along the path whose top is the lowest found by ωB97M-V, though it may start from a minimum beside that path, and every method's highest free energy is on that same path, which needn't be the lowest by the other methods. These calculations missed their check against measurements. ωB97M-V's barriers are 13 kJ/mol (17%) off on average for molecules in water, and order 49 of 53 clearly different pairs rightly, but its differences are about as far off as the measured ones are large. Against films' etch rates it's 27 kJ/mol (30%) off for Si, Ge and their compounds, and 44 (54%) too low for metals' oxides. It orders only 24 of 35 clear pairs of films rightly, and wrongly makes nitride faster than silica in dilute HF, and Ge slower than Si in H₂O₂."]}, {"quantity": "the path's highest free energy above the separate reactants at 25 °C, in kJ/mol", "methods_and_checks": ["Each cluster is a free molecule, whose name gives the bond that breaks after a dash, or as atoms 1 and 2 of its SMILES, and one step's rate isn't a film's etch rate. The functionals' values are def2-TZVPD single points by PySCF 2.15.1, in SMD water unless another continuum is named, on B3LYP-D4's structures, which a learned potential proposed, and with B3LYP-D4's vibrations. Any CCSD(T) is Psi4 1.11's DLPNO, with MP2's correction to the basis limit and ωB97M-V's solvation. The separate reactants are the cluster alone, and the etchant with its waters, each at 1 mol/L but for water, which is pure. Every method's barrier is along the path whose top is the lowest found by ωB97M-V, though it may start from a minimum beside that path, and every method's highest free energy is on that same path, which needn't be the lowest by the other methods. These calculations missed their check against measurements. ωB97M-V's barriers are 13 kJ/mol (17%) off on average for molecules in water, and order 49 of 53 clearly different pairs rightly, but its differences are about as far off as the measured ones are large. Against films' etch rates it's 27 kJ/mol (30%) off for Si, Ge and their compounds, and 44 (54%) too low for metals' oxides. It orders only 24 of 35 clear pairs of films rightly, and wrongly makes nitride faster than silica in dilute HF, and Ge slower than Si in H₂O₂."], "members": [{"member": "no further water molecules", "ωB97M-V": -6.1, "PBE0-D3(BJ)": -11.1, "r²SCAN-D4": -12.1, "LC-ωPBE-D3(BJ)": -11.2, "CCSD(T)": -1.7, "ωB97M-V in C-PCM": 5.4}, {"member": "1 further water molecule", "ωB97M-V": 4.6, "PBE0-D3(BJ)": -3.0, "r²SCAN-D4": -4.8, "LC-ωPBE-D3(BJ)": -0.6, "ωB97M-V in C-PCM": 16.4}, {"member": "2 further water molecules", "ωB97M-V": 10.9, "PBE0-D3(BJ)": 4.8, "r²SCAN-D4": 2.7, "LC-ωPBE-D3(BJ)": 6.5, "ωB97M-V in C-PCM": 19.9}, {"member": "3 further water molecules", "ωB97M-V": 9.0, "PBE0-D3(BJ)": -1.6, "r²SCAN-D4": -8.3, "LC-ωPBE-D3(BJ)": -0.6, "CCSD(T)": 18.1, "ωB97M-V in C-PCM": 22.1}, {"member": "4 further water molecules", "ωB97M-V": -0.4, "PBE0-D3(BJ)": -3.2, "r²SCAN-D4": -6.5, "LC-ωPBE-D3(BJ)": -5.0, "ωB97M-V in C-PCM": 6.9}, {"member": "6 further water molecules", "ωB97M-V": 13.8, "PBE0-D3(BJ)": 12.7, "r²SCAN-D4": 15.4, "LC-ωPBE-D3(BJ)": 12.4, "ωB97M-V in C-PCM": 23.8}], "agreement": {"margin": 4.0, "all methods": {"on_each_member's_sign": {"agree": 1, "disagree": 4, "too_close_to_tell": 1}, "on_each_pair's_order": {"agree": 6, "disagree": 0, "too_close_to_tell": 9}}, "PBE0-D3(BJ) against ωB97M-V": {"on_each_member's_sign": {"agree": 3, "disagree": 0, "too_close_to_tell": 3}, "on_each_pair's_order": {"agree": 10, "disagree": 0, "too_close_to_tell": 5}, "mean_difference": -5.53, "mean_absolute_difference_as_percent_of_the_mean_size": 74.1, "mean_absolute_difference_in_changes_between_members_as_percent_of_their_mean_size": 45.7}, "r²SCAN-D4 against ωB97M-V": {"on_each_member's_sign": {"agree": 2, "disagree": 2, "too_close_to_tell": 2}, "on_each_pair's_order": {"agree": 9, "disagree": 0, "too_close_to_tell": 6}, "mean_difference": -7.57, "mean_absolute_difference_as_percent_of_the_mean_size": 108.5, "mean_absolute_difference_in_changes_between_members_as_percent_of_their_mean_size": 77.5}, "LC-ωPBE-D3(BJ) against ωB97M-V": {"on_each_member's_sign": {"agree": 3, "disagree": 0, "too_close_to_tell": 3}, "on_each_pair's_order": {"agree": 12, "disagree": 0, "too_close_to_tell": 3}, "mean_difference": -5.05, "mean_absolute_difference_as_percent_of_the_mean_size": 67.6, "mean_absolute_difference_in_changes_between_members_as_percent_of_their_mean_size": 31.9}, "ωB97M-V in C-PCM against ωB97M-V": {"on_each_member's_sign": {"agree": 4, "disagree": 1, "too_close_to_tell": 1}, "on_each_pair's_order": {"agree": 10, "disagree": 0, "too_close_to_tell": 5}, "mean_difference": 10.5, "mean_absolute_difference_as_percent_of_the_mean_size": 140.0, "mean_absolute_difference_in_changes_between_members_as_percent_of_their_mean_size": 28.2}, "CCSD(T) against ωB97M-V": {"on_each_member's_sign": {"agree": 1, "disagree": 0, "too_close_to_tell": 1}, "on_each_pair's_order": {"agree": 1, "disagree": 0}, "mean_difference": 6.75, "mean_absolute_difference_as_percent_of_the_mean_size": 89.4, "mean_absolute_difference_in_changes_between_members_as_percent_of_their_mean_size": 31.1}}}]}